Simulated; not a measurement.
{"property": "nucleation of a metal on a surface: a small cluster, flat against heaped", "metal": "Sn", "atoms": 5, "substrate": "bare β-Si₃N₄(0001)", "series": ["Sn clusters on bare β-Si₃N₄(0001), by the number of atoms", "Clusters of 5 atoms on bare β-Si₃N₄(0001), by the metal", "Clusters of 5 Sn atoms, by the substrate"], "slab": "The slab was cut from the bulk crystal, with five atomic planes. Its lowest layers are held at the bulk's places, and their cut bonds are capped with H. Its top was annealed with the learned potential PET-MAD-S 1.6, and r²SCAN+rVV10 then chose among several forms. Its cell has 123 atoms. This is the cleaved face, whose threefold Si and twofold N atoms have states in the gap. The crystal's own narrow channels run straight through the slab, to its held back. So a structure in which the slab's atoms have moved far can count some of that gain as binding.", "method": "Plane-wave PAW DFT, with a dipole correction, a 2×2 k-mesh and 0.03 eV of Gaussian smearing, from which the energies are extrapolated to none. r²SCAN+rVV10 (cutoff 510 eV) chose the structures. PBEsol (510 eV) and rev-vdW-DF2 (510 eV) relaxed those again wherever they give a value, with no wider search. All are on r²SCAN+rVV10's lattice. In the DFT code each final energy had a search for lower electronic states with collinear spins, which doesn't try every magnetic order. There is no spin–orbit, zero-point or thermal term, and no vibrations were calculated. The free atom is in each method's lowest state, which needn't be the real atom's.", "search": "The learned potentials PET-MAD-S v1.6.0 and PET-OMat-S v1.0.0 (with D3) and a third one relaxed 490 random, grown and altered starts, and any that split or came within 4.3 Å of its periodic image was dropped. r²SCAN+rVV10 at 450 eV on a 1×1 k-mesh shifted off Γ began to relax 18 of their low structures, and went on with 2, of which 2 had the full settings. A potential also chose some of the relaxations' steps, but every structure here ends on DFT's own forces (at most 0.06 eV/Å, or 0.08 in the other relaxed methods).", "definitions": "A cluster is heaped if an atom sits on top of others, or stands over 1.2 Å above one and clearly further from the slab, so an upright one counts. Any other is called flat, and can be tilted, puckered or even three-dimensional. Either may be a saddle. One under which a bond of the slab has parted counts apart, as reacted. Reactions, alloying and defects weren't searched for. But for their difference, the energies are of the lower of flat and heaped, and a positive binding is a gain.", "known_errors": "This method missed our own marks against measurements. In r²SCAN+rVV10, dimers' binding on metals had a median error of 47% (0.09 eV; always guessing the measured median gives 34%), too strong in 6 of 14, with the right sign in 10 of 11 changes over 0.1 eV. Lone atoms' binding, nearly all on metals, had a median error of 26% (0.53 eV; always guessing the measured median gives 15%), too strong in 21 of 26, with the right sign in 48 of 62 changes over 0.1 eV. Whether the flat cluster of six is the lower gave the observed wetting in 50 of 59 pairs, and wrongly said 'wets' in 9 and 'does not wet' in 0, while guessing that metals alone are wetted gets 50. No nitride, silica or passivated face was among these. A search of twice the effort from another seed, on 25 random pairs of this sort, ended over 0.1 eV lower for 8 of 129 structures and as much higher for 1 (by at most 1.2 eV, or 11% of that one's binding against free atoms). It found 6 forms that the first hadn't, and missed 3. With a denser mesh (and a metal one layer thicker) or a wider sheet, the binding per atom of 12 clusters of four against free atoms moved by at most 0.09 eV (2%). Heaped less flat moved by at most 0.11 eV (10% of its mean size), but for one case whose new search missed the lowest heap, by 2.0 eV.", "doubts": ["Some of these results are doubtful; see the notes after them."], "energies_eV": {"heaped less flat, for the whole cluster (positive if flat is lower)": {"r²SCAN+rVV10": 1.36, "PBEsol": 1.33, "rev-vdW-DF2": 1.51}, "binding per atom, against lone adatoms": {"r²SCAN+rVV10": 0.42, "PBEsol": 0.4, "rev-vdW-DF2": 0.33}, "binding of the last atom, against a lone adatom": {"r²SCAN+rVV10": 0.53, "PBEsol": 0.52}, "binding per atom, against free atoms": {"r²SCAN+rVV10": 4.43, "PBEsol": 4.53, "rev-vdW-DF2": 4.36}, "binding against two clusters, of 3 and 2 atoms": {"r²SCAN+rVV10": 0.38, "PBEsol": 0.39, "rev-vdW-DF2": 0.38}}, "agreement_on_the_sign": {"heaped less flat, for the whole cluster (positive if flat is lower)": "all 3 methods agree", "binding per atom, against lone adatoms": "all 3 methods agree"}, "structures_in_r²SCAN+rVV10": {"surface_cell_ang": [[13.16, 0.0], [-6.58, 11.4]], "flat": {"shape": "planar", "raised_atoms": 0, "distances_between_neighbours_ang": [3.26, 3.39, 3.62, 3.78], "each_atom's_nearest_in_the_slab_ang": ["N 2.25, N 2.57", "N 2.33, N 2.44", "N 2.18", "N 2.15", "N 2.15"], "heights_over_the_clean_slab's_highest_atom_but_H_ang": [1.02, 1.03, 1.55, 1.55, 1.53], "largest_move_of_a_slab_atom_but_H_ang": 0.44, "bader_charge_e": 3.42, "atoms'_Hirshfeld_moments_muB": [0.0, 0.0, 0.0, 0.0, 0.0], "moment_of_the_cell_muB": 0.0, "highest_filled_and_lowest_empty_level_on_the_mesh_from_the_vacuum_eV": [-4.85, -3.83], "binding_within_the_cluster_lifted_off_and_frozen_eV": 5.92, "binding_of_that_frozen_cluster_to_the_slab_eV": 16.21, "distance_to_its_periodic_image_ang": 5.7, "atoms_from_its_middle_ang": ["Sn 4.74 1.59 -0.31", "Sn -2.83 -4.16 -0.30", "Sn 1.57 1.05 0.22", "Sn -1.60 -1.05 0.21", "Sn -1.89 2.56 0.19"], "nearest_slab_atoms_ang": ["N -0.83 3.16 -1.58", "N -2.60 -0.48 -1.61", "N 1.50 -0.16 -1.59", "N 4.03 3.28 -1.61", "N -0.91 -4.38 -1.61", "N -4.92 -4.00 -1.55", "N 5.67 -0.46 -1.55", "Si -3.28 1.11 -1.54", "Si 0.89 2.97 -1.52", "Si 0.42 -1.48 -1.50", "Si -3.22 -6.56 -1.53", "Si 7.07 2.36 -1.54", "N 3.74 0.88 -2.92", "N -2.83 -2.96 -2.93", "Si 4.44 2.50 -3.06", "Si -1.81 -4.38 -3.08", "N 6.15 2.24 -3.07", "N -2.84 -5.75 -3.07", "Si -1.80 3.25 -3.00", "Si 2.01 0.66 -3.00", "Si -2.14 -1.34 -3.00", "Si -4.56 -3.12 -2.98"]}, "heaped": {"shape": "three-dimensional", "raised_atoms": 1, "distances_between_neighbours_ang": [2.86, 2.92, 3.02, 3.15, 3.61, 3.74], "each_atom's_nearest_in_the_slab_ang": ["N 2.15", "N 2.15", "N 2.33, N 2.42", "N 4.28", "N 2.20"], "heights_over_the_clean_slab's_highest_atom_but_H_ang": [1.47, 1.46, 0.98, 3.41, 1.5], "largest_move_of_a_slab_atom_but_H_ang": 0.42, "bader_charge_e": 2.47, "atoms'_Hirshfeld_moments_muB": [0.0, -0.1, 0.0, 0.1, 0.1], "moment_of_the_cell_muB": 0.0, "highest_filled_and_lowest_empty_level_on_the_mesh_from_the_vacuum_eV": [-4.53, -3.71], "binding_within_the_cluster_lifted_off_and_frozen_eV": 8.55, "binding_of_that_frozen_cluster_to_the_slab_eV": 12.23, "distance_to_its_periodic_image_ang": 6.6, "atoms_from_its_middle_ang": ["Sn -0.38 -1.13 -0.30", "Sn 2.45 1.32 -0.30", "Sn -1.66 -3.98 -0.78", "Sn 0.40 0.90 1.65", "Sn -0.81 2.90 -0.27"], "nearest_slab_atoms_ang": ["N 2.65 0.02 -2.00", "N -1.42 -0.36 -2.01", "N 0.36 3.45 -2.05", "N 0.29 -4.22 -2.05", "N -3.75 -3.79 -1.98", "Si 2.04 3.22 -2.01", "Si 1.63 -1.34 -1.97", "Si -2.01 1.25 -1.94", "Si -2.02 -6.43 -1.99", "N -1.63 -2.81 -3.36", "Si -0.61 -4.22 -3.52", "N -1.66 -5.57 -3.50", "Si -0.95 -1.18 -3.43", "Si -0.61 3.44 -3.44", "Si 3.22 0.83 -3.42", "Si -3.37 -2.95 -3.43", "N 2.54 2.43 -3.48"]}}, "lone_adatom": {"binding_against_the_free_atom_eV": {"r²SCAN+rVV10": 4.01, "PBEsol": 4.13, "rev-vdW-DF2": 4.03}, "in_r²SCAN+rVV10": {"each_atom's_nearest_in_the_slab_ang": ["N 2.42, N 2.48, Si 2.67"], "heights_over_the_clean_slab's_highest_atom_but_H_ang": [1.2], "largest_move_of_a_slab_atom_but_H_ang": 0.42, "bader_charge_e": 0.84, "atoms'_Hirshfeld_moments_muB": [0.0], "moment_of_the_cell_muB": 0.0, "highest_filled_and_lowest_empty_level_on_the_mesh_from_the_vacuum_eV": [-5.18, -3.42]}}, "free_atom's_unpaired_electrons": {"r²SCAN+rVV10": 2.0, "PBEsol": 2.0, "rev-vdW-DF2": 2.0, "HSE06+D3(BJ)": 2.0}, "clean_slab_in_r²SCAN+rVV10": {"band_edges_from_the_vacuum_on_a_3x3_mesh_through_Gamma_eV": [-6.19, -3.34]}, "other_runs": "Those of the lone adatom, the clean slab and the other references are in this pair's record of two atoms, and each smaller cluster's in its own.", "notes_on_the_results": {"doubts": ["The program questioned the state or energy of the lone adatom in HSE06+D3(BJ) (dispersion_reference_change), the flat cluster of 4 in HSE06+D3(BJ) (dispersion_reference_change), the free atom in PBEsol (fractionally_occupied_shell) and the free atom in rev-vdW-DF2 (fractionally_occupied_shell)."]}, "run_times": ["relaxations with a learned potential, and not DFT, 5 runs (128 atoms): 2 to 33 s each on one shared H100.", "search for a cluster's structures on the learned potential PET-MAD-S v1.6.0 (128 atoms): 736 s on 8 vCPUs (Intel Xeon).", "search for a cluster's structures on the learned potential PET-OMat-S v1.0.0 (128 atoms): 594 s on 8 vCPUs (AMD EPYC).", "r²SCAN+rVV10 points of a first look at a cluster, in the DFT code, 8 runs (128 atoms): 113 to 750 s each on 8 vCPUs (AMD EPYC, AMD EPYC 9755, Intel Xeon).", "r²SCAN+rVV10 points of a first look at a cluster (first steps chosen on PET-MAD-S v1.6.0, corrected to them), in the DFT code, 4 runs (128 atoms): 111 to 268 s each on 8 vCPUs (AMD EPYC, AMD EPYC 9755, Intel Xeon).", "r²SCAN+rVV10 points of a first look at a cluster (first steps chosen on PET-OMat-S v1.0.0, corrected to them), in the DFT code, 6 runs (128 atoms): 94 to 565 s each on 8 vCPUs (AMD EPYC, AMD EPYC 9755, Intel Xeon).", "r²SCAN+rVV10 points that relax a cluster (first steps chosen on PET-OMat-S v1.0.0, corrected to them), in the DFT code (128 atoms): 50 s on 8 vCPUs (AMD EPYC).", "r²SCAN+rVV10 points that relax a cluster, in the DFT code (128 atoms): 72 s on 8 vCPUs (AMD EPYC).", "r²SCAN+rVV10 points that relax a cluster, with the search for lower states (first steps chosen on PET-OMat-S v1.0.0, corrected to them), in the DFT code (128 atoms): 273 s on 16 vCPUs (Intel Xeon).", "r²SCAN+rVV10 points that relax a cluster, with the search for lower states, in the DFT code (128 atoms): 755 s on 16 vCPUs (AMD EPYC).", "PBEsol points that relax a cluster, with the search for lower states (first steps chosen on PET-OMat-S v1.0.0, corrected to them), in the DFT code (128 atoms): 108 s on 16 vCPUs (AMD EPYC).", "rev-vdW-DF2 points that relax a cluster, with the search for lower states (first steps chosen on PET-OMat-S v1.0.0, corrected to them), in the DFT code (128 atoms): 150 s on 16 vCPUs (AMD EPYC).", "r²SCAN+rVV10 single points of a cluster lifted off its slab, with the search for lower states, in the DFT code, 2 runs (5 atoms): 203 to 228 s each on 8 vCPUs (AMD EPYC, Intel Xeon).", "PBEsol points that relax a cluster, with the search for lower states, in the DFT code (128 atoms): 178 s on 16 vCPUs (AMD EPYC).", "rev-vdW-DF2 points that relax a cluster, with the search for lower states, in the DFT code (128 atoms): 309 s on 16 vCPUs (AMD EPYC)."]}